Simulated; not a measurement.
{"property": "how strain changes a point defect's energies", "host": "bixbyite In2O3", "formula": "In2O3", "defect": "Ga on a site of In paired with Ga on a site of In", "symbol": "Ga_In–Ga_In", "method": "Plane-wave PAW DFT, in a supercell of 160 sites with one k-point away from Γ, Gaussian smearing of 0.01 eV and no symmetry, at 0 K and without vibrations, dispersion or spin–orbit coupling. Each charge starts from its own lowest site, structure and spin, which a search of many sites, rebonded shapes and random moves had found in r²SCAN and HSE06, without strain and with an older build. HSE06 relaxed the atoms to 0.005 eV/Å without strain, and to 0.01 at each strain of the series. DD-r²SCAN and r²SCAN each moved the atoms again, without strain. Each method has its own lattice and elastic constants, and its cutoff's middle is 510 eV in HSE06, 570 eV in DD-r²SCAN and 570 eV in r²SCAN. DD-r²SCAN is a dielectric-dependent global hybrid on r²SCAN, whose 23.2% of exact exchange is the inverse of r²SCAN's optical permittivity. Each relaxed cell was searched for lower electronic states, with an open shell's net spin held. A strained one starts from the unstrained structure and magnetic order, so another form may come lower under strain. Dipoles come from the stress less the perfect supercell's, averaged over the defect's own symmetry. Charged formation energies have Kumagai and Oba's correction, with r²SCAN's static permittivity and its slope in the strain. Their dipoles take the band edge's own slope, in place of the program's estimated offset.", "known_error": "Against measurements, and as a share of their mean size, HSE06 missed the volumes of 12 dopants in Si, Ge, GaAs and diamond by 20% on average, the pressure shifts of 16 levels in Si, Ge, GaAs and InP by 19%, and the traceless dipoles of 6 defects in Si and diamond by 26%, with every clear sign right. Most of those levels' shifts are largely the band's own. No other host was checked, and so no oxide or nitride.", "definitions": "Strain and stress are positive in tension. The conventional cell's a lies along x and its b in the plane of x and y, and tensors are listed as xx, yy, zz, yz, xz and xy. The elastic dipole is minus the formation energy's slope in the strain, with the atoms' chemical potentials fixed. The relaxation volume is that energy's slope in the pressure, where 1 Å³ is 6.24 meV/GPa. It's the crystal's change of volume at a fixed number of sites. An atom's listed neighbours are only its nearest, and may leave out bonds that are over about a tenth longer. A charged defect's values depend on where its electrons go, and have the Fermi level tied to the valence band's top unless they name the conduction band. Where a strain splits either edge, dipoles and slopes take its mean, while the series takes the highest valence state and the lowest conduction one. Under biaxial strain the crystal is a film on the named plane with a free face, and under uniaxial stress a bar along the named direction with free sides, both by linear elasticity. Planes or directions that are alike in HSE06 are listed apart where another method tells them apart. They may be alike only by chance. Otherwise that method's state has less symmetry, or a slight distortion was averaged away in HSE06, and then which of them is singled out is arbitrary. Slopes are for the printed orientation under each equivalent plane or direction. The series takes at each sign the one that lowers the energy most, as if the defect could turn. Each charge is oriented and turned by itself, so the difference of two charges' printed slopes needn't be a level's. The values hold only for the printed form and its copies under the host's symmetry. Any form on an unlike site or along an unlike bond wasn't strained, though it can lie close in energy and have slopes of the other sign.", "notes": ["At the charge 0: In the search this pair lay above its separated parts at every Fermi level, so it isn't bound, and would last only while they can't move.", "All the methods share a supercell and k-point that needn't have the host's symmetry. Where an unpaired electron has nearly equal orbitals to choose from, that can pick one or turn the dipole."], "host_crystal": {"space_group": "Ia-3", "a_b_c_Å": {"HSE06": [10.139, 10.139, 10.139], "DD-r²SCAN": [10.079, 10.079, 10.079], "r²SCAN": [10.157, 10.157, 10.157]}, "volume_per_atom_Å3": {"HSE06": 13.03, "DD-r²SCAN": 12.8, "r²SCAN": 13.1}, "bulk_modulus_GPa": {"HSE06": 171, "DD-r²SCAN": 186, "r²SCAN": 169}, "elastic_constants_in_HSE06_GPa": {"C11": 260, "C12": 127, "C44": 67}, "band_gap_eV": {"HSE06": 2.64, "DD-r²SCAN": 3.67, "r²SCAN": 1.67}, "gap_under_pressure_meV_per_GPa": {"HSE06": 37.1, "DD-r²SCAN": 35.6, "r²SCAN": 33.7}, "dipole_to_add_per_unit_charge_for_the_conduction_band_in_HSE06_eV": [6.3, 6.3, 6.3, 0.0, 0.0, 0.0]}, "states": [{"charge": 1, "net_spin_μB": 1, "structure_in_HSE06": {"point_group_within_0.04_Å": "1", "in_words": "One Ga has 5 O at 1.90 to 2.05 Å, and lies 0.18 Å from a site of In, which in the perfect crystal has 6 neighbours at a mean 2.19 Å. One Ga has 6 O at 1.97 to 2.09 Å, and lies on a site of In, which in the perfect crystal has 6 neighbours at a mean 2.18 Å. The host's other largest moves are O by 0.38 Å. The largest moments, in μB, are 0.79 on O.", "nearest_atoms_Å": ["Ga -0.05 -1.16 -1.34", "Ga 0.05 1.16 1.34", "O -0.87 -2.58 -2.32", "O 1.00 -2.38 -0.22", "O -1.26 1.98 2.57", "O 1.33 -0.40 -2.56", "O 1.36 2.47 2.17", "O -0.98 -0.29 0.25", "O 0.94 -0.17 2.61", "O -0.78 2.40 -0.04", "O -1.30 0.07 -2.40", "O 1.58 0.47 0.13"]}, "Bader_charges_and_volumes_in_HSE06": "Ga +1.97 e and 8.4 Å³; Ga +2.01 e and 7.6 Å³; the perfect host's In +1.97 e and 12.1 Å³; the perfect host's O -1.32 e and 13.6 Å³", "elastic_dipole_eV": {"HSE06": [-15.5, -15.2, -12.7, 0.4, -0.6, 1.1], "DD-r²SCAN": [-16.4, -16.4, -14.0, 0.4, -0.6, 1.2], "r²SCAN": [-16.6, -16.1, -13.0, 0.8, -0.2, 0.8]}, "relaxation_volume_Å3": {"HSE06": -13.6, "DD-r²SCAN": -13.4, "r²SCAN": -14.5}, "relaxation_volume_with_the_Fermi_level_at_the_conduction_band_Å3": {"HSE06": -7.6, "DD-r²SCAN": -7.7, "r²SCAN": -9.1}, "slopes_of_the_formation_energy": {"meV_per_%_of_biaxial_strain": {"(0 0 1)": {"HSE06": 183, "DD-r²SCAN": 187, "r²SCAN": 197}, "(0 1 0)": {"HSE06": 134, "DD-r²SCAN": 139, "r²SCAN": 136}, "(1 0 0)": {"HSE06": 128, "DD-r²SCAN": 137, "r²SCAN": 125}}, "meV_per_%_of_strain_under_uniaxial_stress": {"[1 1 0]": {"HSE06": 48, "DD-r²SCAN": 48, "r²SCAN": 57}, "[1 -1 0]": {"HSE06": 76, "DD-r²SCAN": 81, "r²SCAN": 78}, "[1 0 -1]": {"HSE06": 38, "DD-r²SCAN": 40, "r²SCAN": 44}, "[1 0 1]": {"HSE06": 53, "DD-r²SCAN": 55, "r²SCAN": 49}, "[0 1 -1]": {"HSE06": 49, "DD-r²SCAN": 53, "r²SCAN": 53}, "[0 1 1]": {"HSE06": 38, "DD-r²SCAN": 42, "r²SCAN": 32}}}}, {"charge": 0, "net_spin_μB": 0, "structure_in_HSE06": {"point_group_within_0.1_Å": "1", "in_words": "One Ga has 6 O at 1.99 to 2.14 Å, and lies on a site of In, which in the perfect crystal has 6 neighbours at a mean 2.19 Å. One Ga has 6 O at 2.02 to 2.09 Å, and lies on a site of In, which in the perfect crystal has 6 neighbours at a mean 2.18 Å.", "nearest_atoms_Å": ["Ga -0.01 -1.06 -1.24", "Ga 0.01 1.06 1.24", "O 0.91 -2.51 -0.23", "O 1.27 0.20 -0.07", "O -0.86 2.36 -0.06", "O 0.87 -0.20 2.59", "O -0.90 -2.55 -2.30", "O -1.32 1.94 2.55", "O 1.30 2.41 2.13", "O 1.30 -0.42 -2.71", "O -1.32 0.08 -2.36", "O -1.23 -0.34 0.31"]}, "Bader_charges_and_volumes_in_HSE06": "Ga +1.99 e and 8.1 Å³; Ga +2.01 e and 7.7 Å³", "elastic_dipole_eV": {"HSE06": [-16.6, -17.8, -17.4, -0.6, -1.8, 1.1], "DD-r²SCAN": [-18.0, -19.4, -18.9, -0.6, -1.8, 1.2], "r²SCAN": [-16.7, -18.0, -17.6, -0.5, -1.7, 1.0]}, "relaxation_volume_Å3": {"HSE06": -16.2, "DD-r²SCAN": -16.2, "r²SCAN": -16.5}, "slopes_of_the_formation_energy": {"meV_per_%_of_biaxial_strain": {"(0 0 1)": {"HSE06": 174, "DD-r²SCAN": 183, "r²SCAN": 172}, "(0 1 0)": {"HSE06": 166, "DD-r²SCAN": 172, "r²SCAN": 163}, "(1 0 0)": {"HSE06": 191, "DD-r²SCAN": 201, "r²SCAN": 189}}, "meV_per_%_of_strain_under_uniaxial_stress": {"[1 1 0]": {"HSE06": 44, "DD-r²SCAN": 48, "r²SCAN": 45}, "[1 -1 0], [0 1 1]": {"HSE06": 73, "DD-r²SCAN": 78, "r²SCAN": 72}, "[1 0 -1]": {"HSE06": 33, "DD-r²SCAN": 35, "r²SCAN": 32}, "[1 0 1]": {"HSE06": 80, "DD-r²SCAN": 84, "r²SCAN": 78}, "[0 1 -1]": {"HSE06": 57, "DD-r²SCAN": 61, "r²SCAN": 57}}}}], "levels": [{"transition": "(+1/0)", "notes": ["In r²SCAN it lies outside the gap."], "above_the_valence_band_eV": {"HSE06": 0.55, "DD-r²SCAN": 1.08, "r²SCAN": -0.06}, "growth_of_its_distance_from_the_valence_band_meV_per_GPa": {"HSE06": -16, "DD-r²SCAN": -17, "r²SCAN": -13}, "growth_of_its_distance_from_the_conduction_band_meV_per_GPa": {"HSE06": 53, "DD-r²SCAN": 53, "r²SCAN": 47}}], "agreement_of_the_methods": "Each of the defect's volumes and slopes has 3 methods. Of the 22 that aren't close to zero, they agree on every sign, and their range is a median 8% of the largest size. They agree on the order of the charges' volumes.", "series_in_HSE06": {"hydrostatic_pressure": {"volume_change_%": [-1.5, 0.0, 1.5], "pressure_GPa": [2.66, 0.0, -2.47], "band_gap_eV": [2.734, 2.637, 2.543], "charge_+1": {"change_in_formation_energy_meV": [-224, 0, 210], "the_same_at_the_conduction_band_meV": [-127, 0, 115], "mean_distance_from_Ga_to_its_5_nearest_O_Å": [1.981, 1.99, 1.999], "mean_distance_from_Ga_to_its_6_nearest_O_Å": [2.029, 2.039, 2.05]}, "charge_0": {"change_in_formation_energy_meV": [-266, 0, 252], "mean_distance_from_Ga_to_its_6_nearest_O_Å": [2.048, 2.059, 2.07]}, "(+1/0)_above_the_valence_band_eV": [0.506, 0.549, 0.591]}, "biaxial_strain_on_(0 0 1)_unless_another_is_named": {"strain_%": [-2.0, -1.0, 0.0, 1.0, 2.0], "stress_GPa": [-5.54, -2.7, 0.0, 2.56, 4.99], "volume_change_per_unit_strain": 1.02, "band_gap_eV": [2.72, 2.685, 2.637, 2.558, 2.467], "rise_of_the_valence_top_beyond_its_mean_slope_meV": [38, 15, 0, 13, 33], "charge_+1": {"plane": ["(0 0 1)", "(0 0 1)", null, "(1 0 0)", "(1 0 0)"], "change_in_formation_energy_meV": [-366, -178, 0, 135, 268], "the_same_at_the_conduction_band_meV": [-283, -130, 0, 55, 98], "mean_distance_from_Ga_to_its_5_nearest_O_Å": [1.977, 1.983, 1.99, 1.997, 2.003], "mean_distance_from_Ga_to_its_6_nearest_O_Å": [2.028, 2.033, 2.039, 2.046, 2.052]}, "charge_0": {"plane": ["(1 0 0)", "(1 0 0)", null, "(0 1 0)", "(0 1 0)"], "change_in_formation_energy_meV": [-389, -193, 0, 165, 327], "mean_distance_from_Ga_to_its_6_nearest_O_Å": [2.044, 2.051, 2.059, 2.067, 2.075]}, "(+1/0)_above_the_valence_band_eV": [0.526, 0.534, 0.549, 0.579, 0.607]}, "uniaxial_stress_along_[1 1 0]_unless_another_is_named": {"strain_%": [-1.0, 0.0, 1.0], "stress_GPa": [-1.81, 0.0, 1.74], "volume_change_per_unit_strain": 0.35, "band_gap_eV": [2.654, 2.637, 2.612], "rise_of_the_valence_top_beyond_its_mean_slope_meV": [5, 0, 3], "charge_+1": {"direction": ["[1 -1 0]", null, "[1 0 -1]"], "change_in_formation_energy_meV": [-72, 0, 38], "the_same_at_the_conduction_band_meV": [-56, 0, 12], "mean_distance_from_Ga_to_its_5_nearest_O_Å": [1.987, 1.99, 1.993], "mean_distance_from_Ga_to_its_6_nearest_O_Å": [2.037, 2.039, 2.042]}, "charge_0": {"direction": ["[1 0 1]", null, "[1 0 -1]"], "change_in_formation_energy_meV": [-83, 0, 30], "mean_distance_from_Ga_to_its_6_nearest_O_Å": [2.056, 2.059, 2.061]}, "(+1/0)_above_the_valence_band_eV": [0.538, 0.549, 0.541]}}, "run_times": ["HSE06 relaxation and search for lower states of the perfect supercell, in the DFT code (160 atoms): 33 s on one H200.", "HSE06 relaxation and search for lower states, in the DFT code, 2 runs (160 atoms): 39 to 44 s each on one H100.", "HSE06 relaxations and searches for lower states under strain of the perfect supercell, in the DFT code (160 atoms): 53 s on one H100.", "HSE06 relaxations and searches for lower states under strain of the perfect supercell, in the DFT code, 6 runs (160 atoms): 63 to 116 s each on one H200.", "HSE06 relaxations and searches for lower states under strain, in the DFT code, 2 runs (160 atoms): 209 to 288 s each on one H100.", "DD-r²SCAN relaxation and search for lower states of the perfect supercell, in the DFT code (160 atoms): 50 s on one H100.", "DD-r²SCAN relaxation and search for lower states, in the DFT code, 2 runs (160 atoms): 51 to 58 s each on one H100.", "r²SCAN relaxation and search for lower states of the perfect supercell, in the DFT code (160 atoms): 91 s on 16 vCPUs (AMD EPYC).", "r²SCAN relaxation and search for lower states, in the DFT code, 2 runs (160 atoms): 222 to 241 s each on 16 vCPUs (Intel Xeon 6975P-C, Intel Xeon Platinum 8488C)."]}